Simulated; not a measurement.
{"property": "segregation of a dopant, solute or vacancy to a planar fault", "host": "ZnSe", "host_structure": "zinc-blende", "fault": "intrinsic stacking fault on (1 1 1)", "guest": "Sc on a site of Zn, at a charge of +1", "series": ["Guests on sites of Zn at the intrinsic stacking fault on (1 1 1) in zinc-blende ZnSe"], "definition": "A segregation energy is that of the cell with the guest at a site, less that with it at the reference, 12.7 Å from the fault's middle. A negative one means that the fault binds the guest. The cell has a uniform background of opposite charge, and no free carriers. The record is for this charge alone, which needn't be the stable one. The fault is polar: in r²SCAN an electron's potential energy steps by +0.013 eV across it, as the height rises towards the cation face. So a positive guest lies 0.013 eV higher anywhere below the fault, until free carriers screen the step. Its energies are shifted to count from the crystal on the other side, with the repeated cell's own field taken out. Every method takes r²SCAN's step, so they agree more than they otherwise would.", "method": "r²SCAN, with plane waves and PAW, in a fixed periodic cell of 192 sites, in which the faults lie 26 Å apart and the guest 13.9 Å from its images. The learned potential PET-MAD, which knows no charge, relaxed 20 starts, with the guest or its neighbours pushed off each site. r²SCAN relaxed every atom, from each ideal site, shaken and without symmetry. The plane waves faded out smoothly about a cutoff of 450 eV, with Gaussian smearing of 0.01 eV, and energies are taken to zero width. The k-mesh was 2×2×1, shifted off Γ. The DFT code's search for lower electronic states ran on each final structure, and included magnetic ones. HSE06 and PBEsol repeated the main sites as single points on r²SCAN's structures, at 300 and 300 eV. The structures were scaled by 0.994 for PBEsol, which brings the pure host to that functional's own volume. There is no spin–orbit coupling, and no vibration or temperature. Neighbours are listed out to 2.99 Å, or to 1.22 times the nearest one's distance if that is more.", "known_errors": "No segregation energy has been checked against a measurement. Wider or longer cells moved ten guests' energies by 0.003 eV (3%) on average, and at most by 0.019. A search with about three times the starts, and harder shakes, changed one of 32 cases drawn at random by over 0.01 eV: an interstitial H, by 0.08. None of those guests had a lone pair.", "segregation_energy_on_the_site_nearest_the_fault's_middle_eV": {"r2SCAN": -0.058, "HSE06": -0.052, "PBEsol": -0.061}, "agreement": "The methods agree on the sign. They span 0.009, or 16% of their mean size.", "sites": [{"height_ang": 0.41, "segregation_energy_eV": {"r2SCAN": -0.058, "HSE06": -0.052, "PBEsol": -0.061}, "r2SCAN": {"without_the_guest": {"stacking": "hexagonal", "neighbours_ang": "4 Se at 2.457", "bader_charge_e": 0.84}, "neighbours_ang": "3 Se at 2.565, 1 Se at 2.573", "move_off_the_site_ang": 0.05, "bader_charge_e": 1.79, "gap_on_a_mesh_that_misses_the_band_edges_eV": 2.24}}, {"height_ang": -2.87, "segregation_energy_eV": {"r2SCAN": -0.017, "HSE06": -0.012, "PBEsol": -0.02}, "r2SCAN": {"without_the_guest": {"stacking": "hexagonal", "neighbours_ang": "4 Se at 2.456", "bader_charge_e": 0.84}, "neighbours_ang": "1 Se at 2.559, 3 Se at 2.565", "move_off_the_site_ang": 0.01, "bader_charge_e": 1.78, "gap_on_a_mesh_that_misses_the_band_edges_eV": 2.24}}, {"height_ang": 3.69, "segregation_energy_eV": {"r2SCAN": -0.04}, "r2SCAN": {"without_the_guest": {"stacking": "cubic", "neighbours_ang": "4 Se at 2.454", "bader_charge_e": 0.84}, "neighbours_ang": "3 Se at 2.564, 1 Se at 2.575", "move_off_the_site_ang": 0.06, "bader_charge_e": 1.79, "gap_on_a_mesh_that_misses_the_band_edges_eV": 2.22}}, {"height_ang": 10.23, "segregation_energy_eV": {"r2SCAN": 0.0}, "r2SCAN": {"without_the_guest": {"stacking": "cubic", "neighbours_ang": "4 Se at 2.454", "bader_charge_e": 0.84}, "neighbours_ang": "4 Se at 2.564", "move_off_the_site_ang": 0.0, "bader_charge_e": 1.78, "gap_on_a_mesh_that_misses_the_band_edges_eV": 2.19}}, {"height_ang": -12.69, "role": "the reference", "stands_at_eV": 0.013, "r2SCAN": {"without_the_guest": {"stacking": "cubic", "neighbours_ang": "4 Se at 2.454", "bader_charge_e": 0.84}, "neighbours_ang": "4 Se at 2.564", "move_off_the_site_ang": 0.0, "bader_charge_e": 1.78, "gap_on_a_mesh_that_misses_the_band_edges_eV": 2.19}}], "clean_fault_r2SCAN": {"energy_mJ_per_m2": 18.9, "expansion_along_the_normal_ang": 0.024, "volume_for_each_site_ang3": 22.77}, "perfect_crystal_r2SCAN": {"space_group": "F-43m (216)", "unstrained_cell_to_which_the_indices_refer": {"a_ang": 5.667, "b_ang": 5.667, "c_ang": 5.667, "alpha": 90.0, "beta": 90.0, "gamma": 90.0}, "bulk_modulus_at_fixed_shape_and_sites_GPa": 65, "unstrained_gap_eV": 1.88}, "structures_r2SCAN": {"about": "The atoms are those nearest the guest, in Å from it, with z along the fault's normal.", "cell_ang": [[12.021, -6.94, 0.0], [0.0, 13.88, 0.0], [0.0, 0.0, 26.197]], "at_a_height_of_0.41_ang": ["Sc 0.000 0.000 0.000", "Se -2.108 -1.217 -0.811", "Se 0.000 2.434 -0.811", "Se 2.108 -1.217 -0.811", "Se 0.000 0.000 2.573", "Se 0.000 0.000 -4.043", "Zn 2.031 -1.172 -3.313", "Zn -2.031 -1.172 -3.313", "Zn 0.000 2.345 -3.312", "Zn 2.062 3.526 0.075", "Zn 4.084 0.023 0.075", "Zn -2.022 -3.548 0.075", "Zn 2.022 -3.548 0.075", "Zn -4.084 0.023 0.075", "Zn -2.062 3.526 0.075", "Zn -2.053 -1.185 3.368", "Zn 0.000 2.371 3.368", "Zn 2.053 -1.185 3.368"], "at_the_reference": ["Sc 0.000 0.000 0.000", "Se 0.000 0.000 2.563", "Se 2.091 1.208 -0.860", "Se 0.000 -2.415 -0.860", "Se -2.092 1.207 -0.860", "Zn 4.077 -0.024 0.018", "Zn -2.060 -3.519 0.018", "Zn 2.059 -3.519 0.018", "Zn -4.077 -0.024 0.018", "Zn -2.018 3.542 0.018", "Zn 2.018 3.543 0.018", "Zn 2.061 -1.190 3.323", "Zn -2.062 -1.190 3.323", "Zn 0.000 2.381 3.323", "Zn 2.019 1.166 -3.361", "Zn 0.000 -2.331 -3.361", "Zn -2.019 1.166 -3.362"]}, "run_times": ["r²SCAN relaxation of the perfect crystal, in the DFT code (2 atoms): 9 s on 8 vCPUs (AMD EPYC).", "r²SCAN relaxation of a fault, with single points of it and of the perfect crystal, in the DFT code, 2 runs (16 to 28 atoms): 96 to 167 s each on 16 vCPUs (AMD EPYC).", "a search of a guest's sites and forms on the learned potential PET-MAD (192 atoms): 76 s on 16 vCPUs (Intel Xeon).", "r²SCAN runs of the wide cell without a guest, in the DFT code, 2 runs (192 atoms): 88 to 373 s each on 16 vCPUs (AMD EPYC, AMD EPYC 9755).", "r²SCAN relaxation and single point of a guest at one site, in the DFT code, 5 runs (192 atoms): 613 to 1,636 s each on 16 vCPUs (AMD EPYC, Intel Xeon).", "HSE06 single points on r²SCAN's structures, in the DFT code (192 atoms): 77 s on one H100.", "PBEsol search for the perfect crystal's volume, in the DFT code (2 atoms): 4 s on 8 vCPUs (AMD EPYC).", "PBEsol single points on r²SCAN's structures, in the DFT code, 3 runs (192 atoms): 260 to 466 s each on 16 vCPUs (AMD EPYC 9755, Intel Xeon 6975P-C)."]}